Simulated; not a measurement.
{"material": "Fm-3m KF(100) on I-42d ZnCN₂(110)", "family": "junctions of semiconductors and insulators", "design": {"substrate": "ZnCN2", "film": "KF", "fit": 1}, "method": "One abrupt interface between two stoichiometric slabs in vacuum, at 0 K, with the film strained to the substrate. Indices are on the axes of each space group's standard setting. Each crystal was relaxed beforehand in r²SCAN+rVV10 in VASP. The learned potential PET-MAD ranked its faces and endings, and with D3 chose the arrangement, and but for magnetic metals and some other magnets set the film's thinning and inner displacements and each slab's far face, which DFT holds as they are. r²SCAN+rVV10 in our DFT code (PAW, 480 eV, dipole correction) relaxed up to 6 Å on each side of the interface, and the same atoms of each slab alone, for up to three pairs of endings. The values are those of the pair with the highest work of separation less the cost of its two cuts, which is the potential's less what the bare slabs gain in DFT. Band edges are those of the unstrained bulk crystals in HSE06, plus any spin–orbit shift from r²SCAN in VASP, lined up by the atoms' potentials in each slab's middle, and followed to the interface along any field there.", "check_against_measurements": {"summary": "The valence offsets were compared with published measurements on 103 pairs, whatever face was measured, and the conduction offsets on 40, many of them derived from measured gaps. They were 0.91 and 0.93 eV off (root mean square). Half of the valence offsets were within 0.38 eV, but 19 missed by over 1 eV, and the worst by 3.9 eV. Sorted afterwards, those with a face that is said to be made neutral by a partly filled plane, or with a warning of a field, did no better than predicting no change, and those with a gap of over 6 eV were about 1.2 eV off. The work and the dipole are unchecked. About a fifth of the library was added after this comparison: most of its magnets, ordered alloys and semimetals, every crystal of over 24 atoms, and those with Pr, Nd or a noble gas.", "properties": {"valence offset": {"bar": "missed, with a mean error in a change of 0.92 eV, against a bar of 0.35 and 1.76 for predicting no change", "least_change_taken_as_resolved": "0.95 eV"}, "conduction offset": {"bar": "missed, with a mean error in a change of 0.70 eV, against a bar of 0.35 and 1.42 for predicting no change", "least_change_taken_as_resolved": "0.95 eV"}}}, "known_limit": "Our DFT code often warns that a k-mesh, which is shifted off Γ, lacks the crystal's symmetry. For 107 bulk crystals with that warning, the HSE06 gaps were within 0.1 eV of VASP's. Its effect on the slabs is untested.", "warnings": ["Nothing tests how far the two crystals would react in time, or whether this interface could be grown. Other faces, endings or oxygen contents can give very different values."], "substrate": {"formula": "ZnCN2", "space_group": "I-42d", "lattice_lengths_A": [8.693, 8.693, 5.449], "face": "(110)", "cells_in_the_ending": 1, "outer_planes_before_relaxing": "N, ZnC at 0.5 Å, N₂ at 0.8 Å, ZnC at 1.1 Å", "on_the_relaxed_bare_face": "each element's outermost atom lies at a depth of 0.0 Å for N, 0.3 Å for C and 0.9 Å for Zn", "hse06_gap_eV": 4.92, "r2scan_rvv10_gap_without_spin_orbit_coupling_eV": 3.79, "spin_orbit_coupling_included": true, "bare_ionisation_energy_eV": 7.4, "bare_electron_affinity_eV": 2.48}, "film": {"formula": "KF", "space_group": "Fm-3m", "lattice_lengths_A": [5.277, 5.277, 5.277], "face": "(100)", "cells_in_the_ending": 1, "outer_planes_before_relaxing": "KF, KF at 2.6 Å", "on_the_relaxed_bare_face": "each element's outermost atom lies at a depth of 0.0 Å for K and 0.0 Å for F", "note": "The lattice lengths are the unstrained crystal's, and the bare levels the strained film's.", "hse06_gap_eV": 8.4, "r2scan_rvv10_gap_without_spin_orbit_coupling_eV": 6.93, "spin_orbit_coupling_included": false, "bare_ionisation_energy_eV": 7.75, "bare_electron_affinity_eV": -0.65}, "fit": "7 cells of KF(100) on 3 of ZnCN₂(110), with [001] along [001], in 100.5 Å² and 242 atoms; the film is strained by +3.3% and −0.1% in the plane and −0.3% along its normal", "values": {"valence_offset_eV": -1.24, "conduction_offset_eV": 2.23, "work_of_separation_J_per_m2": 0.33, "shortest_distance_across_A": 1.97, "interface_dipole_eV": -0.89, "alignment": "straddling (type I), with the lower conduction edge in ZnCN₂ and the higher valence edge in ZnCN₂"}, "standard_errors": {}, "definitions": {"valence_offset_eV": "The film's valence edge less the substrate's.", "conduction_offset_eV": "The film's conduction edge less the substrate's.", "work_of_separation_J_per_m2": "The energy to part the interface into two relaxed slabs, with the film still strained.", "shortest_distance_across_A": "The shortest distance between an atom of the substrate and one of the film.", "interface_dipole_eV": "How far joining raises the film's levels against the substrate's, from where a common vacuum level puts them."}, "search": ["the learned potential PET-MAD, with D3's dispersion, relaxed 32 placings, and has a work of separation of 0.34 J/m² for this one", "ZnCN₂ ends, before relaxing and in one cell of its face, in N, ZnC at 0.5 Å, N₂ at 0.8 Å, ZnC at 1.1 Å", "KF ends, before relaxing and in one cell of its face, in KF, KF at 2.6 Å"], "other_endings": [], "bonding": "shortest distance across 1.97 Å (F–Zn, the film's atom first); contacts within 1.17 times their covalent radii and 0.7 Å of both atoms' shortest: F–Zn 1.0 per nm² at 1.97 Å, K–N 5.0 per nm² at 2.78–3.12 Å, K–C 2.0 per nm² at 3.01–3.02 Å, K–Zn 3.0 per nm² at 3.44–3.65 Å", "structure": {"cell_A": [[5.449, 0.0, 0.0], [-2.725, 18.44, 0.0], [0.0, 0.0, 50.4]], "symbols": "N C Zn N N Zn C N N C Zn N N Zn C N N C Zn N N Zn C N N C Zn N N Zn C N N C Zn N N Zn C N N C Zn N N Zn C N N C Zn N N Zn C N N C Zn N N Zn C N N C Zn N N Zn C N N C Zn N N Zn C N N C Zn N N Zn C N N C Zn N N Zn C N N C Zn N N Zn C N N C Zn N N Zn C N N C Zn N N Zn C N N C Zn N N Zn C N N C Zn N N Zn C N N C Zn N N Zn C N K F K F K F K F K F K F K F K F K F K F K F K F K F K F K F K F K F K F K F K F K F K F K F K F K F K F K F K F K F K F K F K F K F K F K F K F K F K F K F K F K F K F K F K F K F K F K F K F K F", "substrate_atoms": 144, "positions_from_the_learned_potential_A": [[-1.75, 13.72, 7.69], [-0.65, 14.12, 7.91], [0.6, 16.41, 8.5], [0.51, 14.55, 8.12], [-0.93, 17.57, 8.44], [2.04, 13.45, 8.56], [-2.05, 17.23, 8.79], [2.29, 16.97, 9.23], [2.24, 13.71, 10.62], [3.36, 13.43, 11.01], [2.04, 17.26, 11.21], [-0.97, 13.09, 11.36], [0.43, 16.14, 11.46], [0.66, 14.13, 11.7], [-0.68, 16.52, 11.82], [-1.78, 16.84, 12.22], [0.93, 13.91, 13.69], [2.04, 14.24, 14.08], [-2.04, 16.62, 14.21], [3.16, 14.63, 14.41], [1.8, 17.7, 14.57], [-0.68, 13.55, 14.77], [0.68, 17.32, 14.9], [-0.43, 16.98, 15.28], [-0.43, 13.75, 16.76], [0.68, 13.42, 17.15], [-0.68, 17.18, 17.28], [1.8, 13.03, 17.48], [-2.29, 16.11, 17.64], [-2.04, 14.11, 17.84], [2.04, 16.49, 17.97], [0.93, 16.83, 18.36], [-1.78, 13.9, 19.82], [-0.69, 14.23, 20.26], [0.64, 16.6, 20.32], [0.4, 14.6, 20.68], [-0.97, 17.69, 20.64], [2.03, 13.44, 20.79], [-2.1, 17.34, 20.98], [2.24, 17.05, 21.37], [2.28, 13.76, 22.78], [3.39, 13.49, 23.19], [1.99, 17.28, 23.38], [-0.93, 13.16, 23.51], [0.42, 16.22, 23.74], [0.55, 14.37, 23.31], [-0.74, 16.61, 23.99], [-1.84, 16.93, 24.31], [3.7, 1.43, 7.69], [4.8, 1.83, 7.91], [0.6, 4.11, 8.5], [0.51, 2.26, 8.12], [4.52, 5.27, 8.44], [2.04, 1.15, 8.56], [3.39, 4.94, 8.79], [2.29, 4.68, 9.23], [2.24, 1.42, 10.62], [3.36, 1.14, 11.01], [2.04, 4.97, 11.21], [4.48, 0.79, 11.36], [0.43, 3.85, 11.46], [0.66, 1.84, 11.7], [4.77, 4.22, 11.82], [3.67, 4.55, 12.22], [0.93, 1.61, 13.69], [2.04, 1.95, 14.08], [3.41, 4.33, 14.21], [3.16, 2.33, 14.41], [1.8, 5.41, 14.57], [4.77, 1.26, 14.77], [0.68, 5.02, 14.9], [-0.43, 4.69, 15.28], [5.02, 1.46, 16.76], [0.68, 1.13, 17.15], [-0.68, 4.89, 17.28], [1.8, 0.74, 17.48], [3.16, 3.81, 17.64], [3.41, 1.82, 17.84], [2.04, 4.2, 17.97], [0.93, 4.53, 18.36], [3.69, 1.64, 19.83], [4.78, 1.97, 20.27], [0.68, 4.37, 20.35], [0.42, 2.35, 20.67], [4.51, 5.41, 20.78], [2.05, 1.21, 20.81], [3.37, 5.08, 21.09], [2.24, 4.82, 21.46], [2.31, 1.44, 22.81], [3.41, 1.2, 23.25], [2.05, 5.07, 23.49], [4.53, 0.87, 23.62], [0.55, 3.88, 23.93], [0.61, 2.03, 23.46], [-0.63, 4.26, 24.09], [3.7, 4.58, 24.32], [0.98, 7.58, 7.69], [2.07, 7.97, 7.91], [3.33, 10.26, 8.5], [3.23, 8.4, 8.12], [1.79, 11.42, 8.44], [-0.68, 7.3, 8.56], [0.67, 11.08, 8.79], [-0.44, 10.82, 9.23], [-0.48, 7.56, 10.62], [0.64, 7.28, 11.01], [-0.68, 11.12, 11.21], [1.76, 6.94, 11.36], [3.15, 9.99, 11.46], [3.39, 7.99, 11.7], [2.05, 10.37, 11.82], [0.94, 10.69, 12.22], [3.65, 7.76, 13.69], [-0.68, 8.1, 14.08], [0.68, 10.48, 14.21], [0.43, 8.48, 14.41], [-0.93, 11.55, 14.57], [2.04, 7.4, 14.77], [3.41, 11.17, 14.9], [2.29, 10.83, 15.28], [2.29, 7.61, 16.76], [3.41, 7.27, 17.15], [2.04, 11.04, 17.28], [-0.93, 6.89, 17.48], [0.43, 9.96, 17.64], [0.68, 7.96, 17.84], [-0.68, 10.35, 17.97], [3.65, 10.68, 18.36], [0.94, 7.75, 19.84], [2.06, 8.06, 20.23], [3.37, 10.4, 20.33], [3.17, 8.42, 20.59], [1.75, 11.49, 20.64], [-0.63, 7.4, 20.99], [0.62, 11.15, 20.98], [-0.49, 10.87, 21.37], [-0.27, 7.69, 22.95], [0.84, 7.42, 23.39], [-0.67, 11.13, 23.38], [1.94, 7.08, 23.81], [3.3, 10.06, 24.05], [3.64, 8.12, 24.12], [2.12, 10.46, 24.13], [1.0, 10.82, 24.26], [1.79, 13.2, 42.71], [-0.94, 13.2, 42.69], [-0.93, 13.2, 40.08], [1.79, 13.2, 40.09], [1.79, 13.2, 37.45], [-0.94, 13.2, 37.45], [-0.94, 13.2, 34.82], [1.79, 13.2, 34.82], [1.79, 13.2, 32.19], [-0.94, 13.2, 32.19], [-0.93, 13.2, 29.54], [1.79, 13.18, 29.57], [1.81, 13.14, 26.91], [-0.92, 13.2, 26.97], [4.51, 0.03, 42.71], [1.79, 0.02, 42.69], [1.8, 0.03, 40.08], [4.51, 0.03, 40.09], [4.51, 0.03, 37.45], [1.79, 0.03, 37.45], [1.79, 0.03, 34.82], [4.51, 0.03, 34.82], [4.51, 0.03, 32.19], [1.79, 0.03, 32.19], [1.83, 0.04, 29.52], [4.55, 0.02, 29.55], [1.9, 18.43, 26.83], [1.91, 0.13, 26.96], [-0.94, 15.83, 42.71], [1.79, 15.83, 42.69], [1.8, 15.84, 40.08], [-0.94, 15.84, 40.09], [-0.94, 15.83, 37.45], [1.79, 15.83, 37.45], [1.79, 15.83, 34.82], [-0.94, 15.83, 34.82], [-0.94, 15.83, 32.19], [1.79, 15.83, 32.19], [1.79, 15.83, 29.55], [-0.94, 15.83, 29.57], [-0.93, 15.86, 26.93], [1.77, 15.76, 27.0], [4.51, 5.29, 42.71], [1.79, 5.29, 42.69], [1.8, 5.3, 40.08], [4.51, 5.3, 40.09], [4.51, 5.29, 37.45], [1.79, 5.29, 37.45], [1.79, 5.29, 34.82], [4.51, 5.29, 34.82], [4.51, 5.29, 32.19], [1.79, 5.29, 32.19], [1.76, 5.28, 29.57], [4.48, 5.36, 29.55], [4.44, 5.22, 26.94], [1.68, 5.4, 27.04], [1.79, 2.66, 42.71], [4.51, 2.66, 42.69], [4.52, 2.67, 40.08], [1.79, 2.66, 40.09], [1.79, 2.66, 37.45], [4.51, 2.66, 37.45], [4.51, 2.66, 34.82], [1.79, 2.66, 34.82], [1.79, 2.66, 32.19], [4.51, 2.66, 32.19], [4.54, 2.63, 29.54], [1.82, 2.69, 29.55], [1.86, 2.73, 26.87], [4.61, 2.64, 26.98], [-0.94, 10.56, 42.71], [1.79, 10.56, 42.69], [1.8, 10.57, 40.08], [-0.94, 10.57, 40.09], [-0.94, 10.56, 37.45], [1.79, 10.56, 37.45], [1.79, 10.56, 34.82], [-0.94, 10.56, 34.82], [-0.94, 10.56, 32.19], [1.79, 10.56, 32.19], [1.8, 10.57, 29.59], [-0.92, 10.5, 29.51], [-0.89, 10.65, 26.79], [1.87, 10.46, 27.12], [1.79, 7.93, 42.71], [-0.94, 7.93, 42.69], [-0.93, 7.94, 40.08], [1.79, 7.93, 40.09], [1.79, 7.93, 37.45], [-0.94, 7.93, 37.45], [-0.94, 7.93, 34.82], [1.79, 7.93, 34.82], [1.79, 7.93, 32.19], [-0.94, 7.93, 32.19], [-0.99, 7.94, 29.59], [1.73, 7.91, 29.49], [1.6, 7.93, 26.76], [4.24, 7.85, 25.99]], "relaxed_positions_A": [[-1.75, 13.72, 7.69], [-0.65, 14.12, 7.91], [0.6, 16.41, 8.5], [0.51, 14.55, 8.12], [-0.93, 17.57, 8.44], [2.04, 13.45, 8.56], [-2.05, 17.23, 8.79], [2.29, 16.97, 9.23], [2.24, 13.71, 10.62], [3.36, 13.43, 11.01], [2.04, 17.26, 11.21], [-0.97, 13.09, 11.36], [0.43, 16.14, 11.46], [0.66, 14.13, 11.7], [-0.68, 16.52, 11.82], [-1.78, 16.84, 12.22], [0.93, 13.91, 13.69], [2.04, 14.24, 14.08], [-2.04, 16.62, 14.21], [3.16, 14.63, 14.41], [1.8, 17.7, 14.57], [-0.68, 13.55, 14.77], [0.68, 17.32, 14.9], [-0.43, 16.98, 15.28], [-0.43, 13.75, 16.76], [0.68, 13.42, 17.15], [-0.68, 17.18, 17.28], [1.8, 13.03, 17.48], [-2.29, 16.11, 17.64], [-2.04, 14.11, 17.84], [2.04, 16.49, 17.97], [0.93, 16.83, 18.36], [-1.78, 13.9, 19.82], [-0.69, 14.23, 20.24], [0.64, 16.62, 20.34], [0.42, 14.61, 20.63], [-0.98, 17.7, 20.63], [2.03, 13.46, 20.81], [-2.1, 17.35, 20.98], [2.24, 17.06, 21.38], [2.29, 13.78, 22.8], [3.4, 13.5, 23.2], [1.99, 17.27, 23.41], [-0.92, 13.15, 23.52], [0.41, 16.22, 23.75], [0.57, 14.35, 23.42], [-0.74, 16.61, 24.01], [-1.84, 16.93, 24.35], [3.7, 1.43, 7.69], [4.8, 1.83, 7.91], [0.6, 4.11, 8.5], [0.51, 2.26, 8.12], [4.52, 5.27, 8.44], [2.04, 1.15, 8.56], [3.39, 4.94, 8.79], [2.29, 4.68, 9.23], [2.24, 1.42, 10.62], [3.36, 1.14, 11.01], [2.04, 4.97, 11.21], [4.48, 0.79, 11.36], [0.43, 3.85, 11.46], [0.66, 1.84, 11.7], [4.77, 4.22, 11.82], [3.67, 4.55, 12.22], [0.93, 1.61, 13.69], [2.04, 1.95, 14.08], [3.41, 4.33, 14.21], [3.16, 2.33, 14.41], [1.8, 5.41, 14.57], [4.77, 1.26, 14.77], [0.68, 5.02, 14.9], [-0.43, 4.69, 15.28], [5.02, 1.46, 16.76], [0.68, 1.13, 17.15], [-0.68, 4.89, 17.28], [1.8, 0.74, 17.48], [3.16, 3.81, 17.64], [3.41, 1.82, 17.84], [2.04, 4.2, 17.97], [0.93, 4.53, 18.36], [3.69, 1.63, 19.83], [4.79, 1.97, 20.25], [0.67, 4.4, 20.37], [0.43, 2.36, 20.65], [4.5, 5.43, 20.77], [2.06, 1.23, 20.82], [3.37, 5.09, 21.09], [2.24, 4.83, 21.47], [2.3, 1.44, 22.83], [3.41, 1.2, 23.27], [2.05, 5.07, 23.54], [4.54, 0.86, 23.63], [0.56, 3.88, 23.94], [0.61, 2.02, 23.51], [-0.62, 4.25, 24.11], [3.71, 4.58, 24.34], [0.98, 7.58, 7.69], [2.07, 7.97, 7.91], [3.33, 10.26, 8.5], [3.23, 8.4, 8.12], [1.79, 11.42, 8.44], [-0.68, 7.3, 8.56], [0.67, 11.08, 8.79], [-0.44, 10.82, 9.23], [-0.48, 7.56, 10.62], [0.64, 7.28, 11.01], [-0.68, 11.12, 11.21], [1.76, 6.94, 11.36], [3.15, 9.99, 11.46], [3.39, 7.99, 11.7], [2.05, 10.37, 11.82], [0.94, 10.69, 12.22], [3.65, 7.76, 13.69], [-0.68, 8.1, 14.08], [0.68, 10.48, 14.21], [0.43, 8.48, 14.41], [-0.93, 11.55, 14.57], [2.04, 7.4, 14.77], [3.41, 11.17, 14.9], [2.29, 10.83, 15.28], [2.29, 7.61, 16.76], [3.41, 7.27, 17.15], [2.04, 11.04, 17.28], [-0.93, 6.89, 17.48], [0.43, 9.96, 17.64], [0.68, 7.96, 17.84], [-0.68, 10.35, 17.97], [3.65, 10.68, 18.36], [0.95, 7.75, 19.84], [2.06, 8.06, 20.23], [3.36, 10.42, 20.34], [3.17, 8.44, 20.59], [1.74, 11.51, 20.64], [-0.63, 7.42, 21.0], [0.62, 11.16, 20.99], [-0.5, 10.88, 21.38], [-0.26, 7.71, 22.95], [0.85, 7.43, 23.39], [-0.66, 11.11, 23.4], [1.94, 7.08, 23.81], [3.29, 10.06, 24.05], [3.64, 8.12, 24.14], [2.12, 10.48, 24.16], [0.99, 10.86, 24.32], [1.79, 13.19, 42.69], [-0.93, 13.19, 42.67], [-0.92, 13.2, 40.06], [1.79, 13.19, 40.07], [1.79, 13.19, 37.43], [-0.93, 13.19, 37.43], [-0.93, 13.19, 34.8], [1.79, 13.19, 34.8], [1.79, 13.19, 32.17], [-0.93, 13.19, 32.17], [-0.92, 13.19, 29.52], [1.8, 13.17, 29.54], [1.82, 13.12, 26.89], [-0.9, 13.19, 26.94], [4.52, 0.02, 42.69], [1.79, 0.02, 42.67], [1.8, 0.03, 40.06], [4.51, 0.02, 40.07], [4.52, 0.02, 37.43], [1.79, 0.02, 37.43], [1.79, 0.02, 34.8], [4.52, 0.02, 34.8], [4.52, 0.02, 32.17], [1.79, 0.02, 32.17], [1.83, 0.03, 29.52], [4.56, 0.01, 29.53], [1.89, 18.42, 26.84], [1.91, 0.11, 26.95], [-0.93, 15.82, 42.69], [1.79, 15.82, 42.67], [1.8, 15.83, 40.06], [-0.93, 15.83, 40.07], [-0.93, 15.82, 37.43], [1.79, 15.82, 37.43], [1.79, 15.82, 34.8], [-0.93, 15.82, 34.8], [-0.93, 15.82, 32.17], [1.79, 15.82, 32.17], [1.79, 15.82, 29.54], [-0.93, 15.82, 29.56], [-0.93, 15.85, 26.93], [1.77, 15.74, 26.98], [4.52, 5.29, 42.69], [1.79, 5.29, 42.67], [1.8, 5.29, 40.06], [4.51, 5.29, 40.07], [4.52, 5.29, 37.43], [1.79, 5.29, 37.43], [1.79, 5.29, 34.8], [4.52, 5.29, 34.8], [4.52, 5.29, 32.17], [1.79, 5.29, 32.17], [1.76, 5.27, 29.56], [4.48, 5.35, 29.54], [4.46, 5.21, 26.94], [1.71, 5.38, 27.01], [1.79, 2.65, 42.69], [4.52, 2.65, 42.67], [4.53, 2.66, 40.06], [1.79, 2.66, 40.07], [1.79, 2.65, 37.43], [4.52, 2.65, 37.43], [4.52, 2.65, 34.8], [1.79, 2.65, 34.8], [1.79, 2.65, 32.17], [4.52, 2.65, 32.17], [4.55, 2.63, 29.53], [1.83, 2.68, 29.53], [1.88, 2.72, 26.86], [4.62, 2.63, 26.96], [-0.93, 10.56, 42.69], [1.79, 10.55, 42.67], [1.8, 10.56, 40.06], [-0.93, 10.56, 40.07], [-0.93, 10.56, 37.43], [1.79, 10.56, 37.43], [1.79, 10.56, 34.8], [-0.93, 10.56, 34.8], [-0.93, 10.56, 32.17], [1.79, 10.56, 32.17], [1.81, 10.57, 29.59], [-0.91, 10.5, 29.5], [-0.88, 10.63, 26.8], [1.91, 10.45, 27.12], [1.79, 7.92, 42.69], [-0.93, 7.92, 42.67], [-0.92, 7.93, 40.06], [1.79, 7.93, 40.07], [1.79, 7.92, 37.43], [-0.93, 7.92, 37.43], [-0.93, 7.92, 34.8], [1.79, 7.92, 34.8], [1.79, 7.92, 32.17], [-0.93, 7.92, 32.17], [-0.99, 7.93, 29.58], [1.73, 7.91, 29.47], [1.62, 7.93, 26.78], [4.26, 7.83, 25.98]], "largest_force_eV_per_A": 0.066}, "run_times": ["structure search with the learned potential PET-MAD and D3 (242 atoms): 702 s on 16 vCPUs (Intel Xeon).", "r²SCAN+rVV10 potentials and edges of a bulk crystal in our DFT code, 2 runs (2 to 16 atoms): 5 to 10 s each on 16 vCPUs (AMD EPYC).", "HSE06 band edges of a bulk crystal in our DFT code, 2 runs (2 to 16 atoms): 5 to 15 s each on 16 vCPUs (AMD EPYC).", "r²SCAN+rVV10 relaxation of a slab in our DFT code, 3 runs (98 to 242 atoms): 97 to 973 s each on 16 vCPUs (AMD EPYC, Intel Xeon).", "r²SCAN+rVV10 single point of a slab in our DFT code, 3 runs (98 to 242 atoms): 53 to 313 s each on 16 vCPUs (AMD EPYC)."]}